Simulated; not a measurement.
{"material": "P-4m2 Si₃Ge(112) [diamond structure (110)] on P6₃mc GaN(11-20)", "family": "junctions of semiconductors and insulators", "design": {"substrate": "GaN", "film": "Si3Ge", "fit": 1}, "method": "One abrupt interface between two stoichiometric slabs in vacuum, at 0 K, with the film strained to the substrate. Indices are on the axes of each space group's standard setting. Each crystal was relaxed beforehand in r²SCAN+rVV10 in VASP. The learned potential PET-MAD ranked its faces and endings, and with D3 chose the arrangement, and but for magnetic metals and some other magnets set the film's thinning and inner displacements and each slab's far face, which DFT holds as they are. r²SCAN+rVV10 in our DFT code (PAW, 480 eV, dipole correction) relaxed up to 6 Å on each side of the interface, and the same atoms of each slab alone, for up to three pairs of endings. The values are those of the pair with the highest work of separation less the cost of its two cuts, which is the potential's less what the bare slabs gain in DFT. Band edges are those of the unstrained bulk crystals in HSE06, plus any spin–orbit shift from r²SCAN in VASP, lined up by the atoms' potentials in each slab's middle, and followed to the interface along any field there.", "check_against_measurements": {"summary": "The valence offsets were compared with published measurements on 103 pairs, whatever face was measured, and the conduction offsets on 40, many of them derived from measured gaps. They were 0.91 and 0.93 eV off (root mean square). Half of the valence offsets were within 0.38 eV, but 19 missed by over 1 eV, and the worst by 3.9 eV. Sorted afterwards, those with a face that is said to be made neutral by a partly filled plane, or with a warning of a field, did no better than predicting no change, and those with a gap of over 6 eV were about 1.2 eV off. The work and the dipole are unchecked. About a fifth of the library was added after this comparison: most of its magnets, ordered alloys and semimetals, every crystal of over 24 atoms, and those with Pr, Nd or a noble gas.", "properties": {"valence offset": {"bar": "missed, with a mean error in a change of 0.92 eV, against a bar of 0.35 and 1.76 for predicting no change", "least_change_taken_as_resolved": "0.95 eV"}, "conduction offset": {"bar": "missed, with a mean error in a change of 0.70 eV, against a bar of 0.35 and 1.42 for predicting no change", "least_change_taken_as_resolved": "0.95 eV"}}}, "warnings": ["Si₃Ge is a small ordered cell, which stands for a crystal whose mixed atoms are usually disordered. Its gap and band edges may differ from a random one's by a few tenths of an eV.", "Nothing tests how far the two crystals would react in time, or whether this interface could be grown. Other faces, endings or oxygen contents can give very different values."], "caution": "Some of these results are doubtful; see the notes after them.", "substrate": {"formula": "GaN", "space_group": "P6_3mc", "lattice_lengths_A": [3.182, 3.182, 5.183], "face": "(11-20)", "cells_in_the_ending": 1, "outer_planes_before_relaxing": "Ga₂N₂, Ga₂N₂ at 1.6 Å", "on_the_relaxed_bare_face": "each element's outermost atom lies at a depth of 0.0 Å for N and 0.2 Å for Ga", "hse06_gap_eV": 3.2, "r2scan_rvv10_gap_without_spin_orbit_coupling_eV": 2.32, "spin_orbit_coupling_included": true, "bare_ionisation_energy_eV": 6.62, "bare_electron_affinity_eV": 3.43}, "film": {"formula": "Si3Ge", "space_group": "P-4m2", "lattice_lengths_A": [3.868, 3.868, 5.496], "face": "(112)", "cells_in_the_ending": 1, "outer_planes_before_relaxing": "Si₃Ge, Si₃Ge at 2.0 Å", "on_the_relaxed_bare_face": "each element's outermost atom lies at a depth of 0.0 Å for Ge and 0.3 Å for Si", "note": "The lattice lengths are the unstrained crystal's, and the bare levels the strained film's.", "hse06_gap_eV": 0.82, "r2scan_rvv10_gap_without_spin_orbit_coupling_eV": 0.47, "spin_orbit_coupling_included": true, "bare_ionisation_energy_eV": 5.24, "bare_electron_affinity_eV": 4.41}, "fit": "2 cells of Si₃Ge(112) on 3 of GaN(11-20), with [1-10] along [1-100], in 85.7 Å² and 248 atoms; the film is strained by +0.8% and +0.3% in the plane and −0.3% along its normal", "values": {"valence_offset_eV": 1.93, "conduction_offset_eV": -0.45, "work_of_separation_J_per_m2": 2.43, "shortest_distance_across_A": 1.78, "interface_dipole_eV": 0.54, "alignment": "straddling (type I), with the lower conduction edge in Si₃Ge and the higher valence edge in Si₃Ge"}, "standard_errors": {}, "definitions": {"valence_offset_eV": "The film's valence edge less the substrate's.", "conduction_offset_eV": "The film's conduction edge less the substrate's.", "work_of_separation_J_per_m2": "The energy to part the interface into two relaxed slabs, with the film still strained.", "shortest_distance_across_A": "The shortest distance between an atom of the substrate and one of the film.", "interface_dipole_eV": "How far joining raises the film's levels against the substrate's, from where a common vacuum level puts them."}, "search": ["the learned potential PET-MAD, with D3's dispersion, relaxed 32 placings, and has a work of separation of 2.38 J/m² for this one", "GaN ends, before relaxing and in one cell of its face, in Ga₂N₂, Ga₂N₂ at 1.6 Å", "Si₃Ge ends, before relaxing and in one cell of its face, in Si₃Ge, Si₃Ge at 2.0 Å", "Si₃Ge's indices are on its ordered cell's axes, and its (112) is the (110) face of its parent diamond structure", "the far face of Si₃Ge, away from the interface, is capped with hydrogen, which the count of atoms includes"], "other_endings": [], "bonding": "shortest distance across 1.78 Å (Si–N, the film's atom first); contacts within 1.17 times their covalent radii and 0.7 Å of both atoms' shortest: Si–N 4.7 per nm² at 1.78–1.84 Å, Ge–N 1.2 per nm² at 2.01 Å, Si–Ga 4.7 per nm² at 2.31–2.44 Å, Ge–Ga 1.2 per nm² at 2.37 Å", "structure": {"cell_A": [[0.0, 5.512, 0.0], [-15.548, 0.0, 0.0], [0.0, 0.0, 56.0]], "symbols": "Ga Ga N N Ga Ga N N Ga Ga N N Ga Ga N N Ga Ga N N Ga Ga N N Ga Ga N N Ga Ga N N Ga Ga N N Ga Ga N N Ga Ga N N Ga Ga N N Ga Ga N N Ga Ga N N Ga Ga N N Ga Ga N N Ga Ga N N Ga Ga N N Ga Ga N N Ga Ga N N Ga Ga N N Ga Ga N N Ga Ga N N Ga Ga N N Ga Ga N N Ga Ga N N Ga Ga N N Ga Ga N N Ga Ga N N Ga Ga N N Ga Ga N N Ga Ga N N Ga Ga N N Ga Ga N N Ga Ga N N Ga Ga N N Si Ge Si Si Si Ge Si Si Si Ge Si Si Si Ge Si Si Si Ge Si Si Si Ge Si Si Si Ge Si Si Si Ge Si Si Si Ge Si Si Si Ge Si Si Si Ge Si Si Si Ge Si Si H H H H Si Ge Si Si Si Ge Si Si Si Ge Si Si Si Ge Si Si Si Ge Si Si Si Ge Si Si Si Ge Si Si Si Ge Si Si Si Ge Si Si Si Ge Si Si Si Ge Si Si Si Ge Si Si H H H H", "substrate_atoms": 144, "positions_from_the_learned_potential_A": [[-5.31, 0.73, 7.4], [-7.9, 4.78, 7.39], [-7.12, 0.93, 7.17], [-9.71, 4.57, 7.17], [-5.18, 3.65, 8.72], [-7.77, 1.86, 8.72], [-7.13, 3.68, 8.75], [-9.72, 1.84, 8.75], [-5.19, 0.91, 10.37], [-7.78, 4.6, 10.37], [-7.14, 0.93, 10.34], [-9.73, 4.58, 10.34], [-5.18, 3.67, 11.94], [-7.77, 1.84, 11.94], [-7.14, 3.67, 11.94], [-9.73, 1.84, 11.94], [-5.18, 0.92, 13.53], [-7.77, 4.59, 13.53], [-7.14, 0.92, 13.53], [-9.73, 4.59, 13.53], [-5.18, 3.67, 15.12], [-7.77, 1.84, 15.12], [-7.14, 3.67, 15.12], [-9.73, 1.84, 15.12], [-5.18, 0.92, 16.71], [-7.77, 4.59, 16.71], [-7.14, 0.92, 16.71], [-9.73, 4.59, 16.71], [-5.18, 3.67, 18.3], [-7.77, 1.84, 18.3], [-7.14, 3.67, 18.3], [-9.73, 1.84, 18.3], [-5.19, 0.92, 19.89], [-7.78, 4.6, 19.9], [-7.13, 0.93, 19.92], [-9.72, 4.6, 19.89], [-5.2, 3.66, 21.46], [-7.79, 1.85, 21.5], [-7.14, 3.7, 21.55], [-9.73, 1.85, 21.43], [-5.17, 0.87, 23.08], [-7.8, 4.64, 23.14], [-7.1, 0.95, 23.14], [-9.75, 4.66, 23.06], [-5.07, 3.49, 24.52], [-7.93, 1.9, 24.67], [-6.97, 3.7, 24.78], [-9.77, 2.02, 24.41], [-0.13, 0.73, 7.4], [-2.72, 4.78, 7.39], [-1.93, 0.93, 7.17], [-4.52, 4.57, 7.17], [-0.0, 3.65, 8.72], [-2.59, 1.86, 8.72], [-1.95, 3.68, 8.75], [-4.54, 1.84, 8.75], [-0.01, 0.91, 10.37], [-2.6, 4.6, 10.37], [-1.96, 0.93, 10.34], [-4.55, 4.58, 10.34], [-0.0, 3.67, 11.94], [-2.59, 1.84, 11.94], [-1.95, 3.67, 11.94], [-4.54, 1.84, 11.94], [-0.0, 0.92, 13.53], [-2.59, 4.59, 13.53], [-1.95, 0.92, 13.53], [-4.54, 4.59, 13.53], [-0.0, 3.67, 15.12], [-2.59, 1.84, 15.12], [-1.95, 3.67, 15.12], [-4.54, 1.84, 15.12], [-0.0, 0.92, 16.71], [-2.59, 4.59, 16.71], [-1.95, 0.92, 16.71], [-4.54, 4.59, 16.71], [-0.0, 3.67, 18.3], [-2.59, 1.84, 18.3], [-1.95, 3.67, 18.3], [-4.54, 1.84, 18.3], [-0.0, 0.91, 19.87], [-2.6, 4.61, 19.87], [-1.95, 0.92, 19.89], [-4.55, 4.59, 19.9], [-0.01, 3.66, 21.44], [-2.6, 1.86, 21.45], [-1.95, 3.69, 21.46], [-4.55, 1.82, 21.51], [-15.54, 0.9, 23.02], [-2.53, 4.66, 23.02], [-1.94, 0.98, 23.02], [-4.48, 4.55, 23.08], [-15.42, 3.73, 24.7], [-2.39, 1.91, 24.68], [-1.89, 3.82, 24.67], [-4.36, 1.73, 24.72], [-10.49, 0.73, 7.4], [-13.08, 4.78, 7.39], [-12.3, 0.93, 7.17], [-14.89, 4.57, 7.17], [-10.37, 3.65, 8.72], [-12.96, 1.86, 8.72], [-12.32, 3.68, 8.75], [-14.91, 1.84, 8.75], [-10.37, 0.91, 10.37], [-12.96, 4.6, 10.37], [-12.33, 0.93, 10.34], [-14.92, 4.58, 10.34], [-10.37, 3.67, 11.94], [-12.96, 1.84, 11.94], [-12.32, 3.67, 11.94], [-14.91, 1.84, 11.94], [-10.37, 0.92, 13.53], [-12.96, 4.59, 13.53], [-12.32, 0.92, 13.53], [-14.91, 4.59, 13.53], [-10.37, 3.67, 15.12], [-12.96, 1.84, 15.12], [-12.32, 3.67, 15.12], [-14.91, 1.84, 15.12], [-10.37, 0.92, 16.71], [-12.96, 4.59, 16.71], [-12.32, 0.92, 16.71], [-14.91, 4.59, 16.71], [-10.37, 3.67, 18.3], [-12.96, 1.84, 18.3], [-12.32, 3.67, 18.3], [-14.91, 1.84, 18.3], [-10.36, 0.92, 19.87], [-12.95, 4.59, 19.88], [-12.32, 0.91, 19.88], [-14.9, 4.59, 19.88], [-10.35, 3.68, 21.48], [-12.96, 1.84, 21.45], [-12.31, 3.66, 21.48], [-14.91, 1.84, 21.47], [-10.4, 0.96, 23.03], [-12.99, 4.58, 23.03], [-12.37, 0.9, 23.04], [-14.94, 4.57, 23.02], [-10.46, 3.7, 24.65], [-12.96, 1.73, 24.68], [-12.51, 3.63, 24.7], [-15.01, 1.71, 24.74], [-0.29, 1.98, 47.6], [-2.27, 3.29, 47.58], [-13.9, 3.3, 47.57], [-4.22, 1.93, 47.57], [-13.89, 4.71, 45.69], [-0.32, 0.55, 45.69], [-4.19, 0.55, 45.66], [-2.28, 4.69, 45.66], [-4.16, 1.94, 43.77], [-13.92, 3.3, 43.76], [-2.24, 3.31, 43.74], [-0.33, 1.93, 43.73], [-2.21, 4.7, 41.84], [-4.2, 0.54, 41.83], [-0.29, 0.55, 41.81], [-13.93, 4.67, 41.81], [-0.28, 1.94, 39.9], [-2.26, 3.3, 39.9], [-13.91, 3.31, 39.88], [-4.22, 1.92, 39.87], [-13.89, 4.7, 37.97], [-0.33, 0.54, 37.96], [-4.2, 0.55, 37.95], [-2.29, 4.67, 37.94], [-4.19, 1.94, 36.04], [-13.94, 3.3, 36.03], [-2.26, 3.31, 36.01], [-0.36, 1.92, 36.01], [-2.25, 4.7, 34.1], [-4.23, 0.54, 34.1], [-0.33, 0.55, 34.08], [-13.97, 4.67, 34.07], [-0.32, 1.94, 32.17], [-2.3, 3.3, 32.16], [-13.94, 3.31, 32.15], [-4.26, 1.92, 32.14], [-13.95, 4.68, 30.2], [-0.36, 0.56, 30.15], [-4.2, 0.56, 30.2], [-2.32, 4.66, 30.14], [-4.2, 1.86, 28.2], [-13.9, 3.3, 28.22], [-2.29, 3.33, 28.14], [-0.35, 1.99, 28.17], [-2.15, 4.73, 26.16], [-12.03, 0.63, 26.59], [-0.58, 1.08, 26.03], [-13.48, 4.34, 26.06], [-0.29, 1.11, 48.82], [-2.3, 4.19, 48.83], [-13.87, 4.14, 48.8], [-4.23, 1.07, 48.79], [-8.06, 1.98, 47.6], [-10.04, 3.29, 47.58], [-6.12, 3.3, 47.57], [-11.99, 1.93, 47.57], [-6.11, 4.71, 45.69], [-8.09, 0.55, 45.69], [-11.96, 0.55, 45.66], [-10.05, 4.69, 45.66], [-11.94, 1.94, 43.77], [-6.14, 3.3, 43.76], [-10.02, 3.31, 43.74], [-8.11, 1.93, 43.73], [-9.99, 4.7, 41.84], [-11.97, 0.54, 41.83], [-8.07, 0.55, 41.81], [-6.16, 4.67, 41.81], [-8.05, 1.94, 39.9], [-10.03, 3.3, 39.9], [-6.13, 3.31, 39.88], [-12.0, 1.92, 39.87], [-6.12, 4.7, 37.97], [-8.1, 0.54, 37.96], [-11.97, 0.55, 37.95], [-10.06, 4.67, 37.94], [-11.96, 1.94, 36.04], [-6.17, 3.3, 36.03], [-10.04, 3.31, 36.01], [-8.13, 1.92, 36.01], [-10.03, 4.7, 34.1], [-12.01, 0.54, 34.1], [-8.1, 0.55, 34.08], [-6.19, 4.67, 34.07], [-8.09, 1.94, 32.17], [-10.07, 3.3, 32.16], [-6.17, 3.31, 32.15], [-12.03, 1.92, 32.14], [-6.1, 4.68, 30.22], [-8.1, 0.51, 30.3], [-12.01, 0.51, 30.3], [-10.09, 4.7, 30.27], [-12.0, 1.95, 28.49], [-6.14, 3.26, 28.28], [-10.08, 3.33, 28.39], [-8.14, 2.01, 28.47], [-10.05, 4.86, 26.62], [-4.39, 0.41, 26.21], [-8.14, 0.64, 26.65], [-6.57, 4.56, 26.31], [-8.06, 1.11, 48.82], [-10.07, 4.19, 48.83], [-6.09, 4.14, 48.8], [-12.0, 1.07, 48.79]], "relaxed_positions_A": [[-5.31, 0.73, 7.4], [-7.9, 4.78, 7.39], [-7.12, 0.93, 7.17], [-9.71, 4.57, 7.17], [-5.18, 3.65, 8.72], [-7.77, 1.86, 8.72], [-7.13, 3.68, 8.75], [-9.72, 1.84, 8.75], [-5.19, 0.91, 10.37], [-7.78, 4.6, 10.37], [-7.14, 0.93, 10.34], [-9.73, 4.58, 10.34], [-5.18, 3.67, 11.94], [-7.77, 1.84, 11.94], [-7.14, 3.67, 11.94], [-9.73, 1.84, 11.94], [-5.18, 0.92, 13.53], [-7.77, 4.59, 13.53], [-7.14, 0.92, 13.53], [-9.73, 4.59, 13.53], [-5.18, 3.67, 15.12], [-7.77, 1.84, 15.12], [-7.14, 3.67, 15.12], [-9.73, 1.84, 15.12], [-5.18, 0.92, 16.71], [-7.77, 4.59, 16.71], [-7.14, 0.92, 16.71], [-9.73, 4.59, 16.71], [-5.18, 3.67, 18.3], [-7.77, 1.84, 18.3], [-7.14, 3.67, 18.3], [-9.73, 1.84, 18.3], [-5.19, 0.92, 19.89], [-7.78, 4.6, 19.91], [-7.13, 0.93, 19.91], [-9.72, 4.6, 19.88], [-5.2, 3.66, 21.47], [-7.79, 1.85, 21.52], [-7.14, 3.7, 21.55], [-9.72, 1.85, 21.41], [-5.16, 0.87, 23.09], [-7.81, 4.65, 23.16], [-7.09, 0.96, 23.13], [-9.74, 4.66, 23.04], [-5.09, 3.46, 24.5], [-7.93, 1.89, 24.69], [-6.97, 3.71, 24.8], [-9.76, 2.02, 24.4], [-0.13, 0.73, 7.4], [-2.72, 4.78, 7.39], [-1.93, 0.93, 7.17], [-4.52, 4.57, 7.17], [-0.0, 3.65, 8.72], [-2.59, 1.86, 8.72], [-1.95, 3.68, 8.75], [-4.54, 1.84, 8.75], [-0.01, 0.91, 10.37], [-2.6, 4.6, 10.37], [-1.96, 0.93, 10.34], [-4.55, 4.58, 10.34], [-0.0, 3.67, 11.94], [-2.59, 1.84, 11.94], [-1.95, 3.67, 11.94], [-4.54, 1.84, 11.94], [-0.0, 0.92, 13.53], [-2.59, 4.59, 13.53], [-1.95, 0.92, 13.53], [-4.54, 4.59, 13.53], [-0.0, 3.67, 15.12], [-2.59, 1.84, 15.12], [-1.95, 3.67, 15.12], [-4.54, 1.84, 15.12], [-0.0, 0.92, 16.71], [-2.59, 4.59, 16.71], [-1.95, 0.92, 16.71], [-4.54, 4.59, 16.71], [-0.0, 3.67, 18.3], [-2.59, 1.84, 18.3], [-1.95, 3.67, 18.3], [-4.54, 1.84, 18.3], [0.0, 0.91, 19.88], [-2.59, 4.61, 19.88], [-1.95, 0.93, 19.89], [-4.55, 4.59, 19.9], [-0.0, 3.66, 21.44], [-2.59, 1.87, 21.46], [-1.95, 3.69, 21.47], [-4.55, 1.82, 21.51], [-15.53, 0.9, 23.03], [-2.53, 4.67, 23.04], [-1.93, 0.98, 23.03], [-4.48, 4.55, 23.08], [-15.4, 3.73, 24.71], [-2.39, 1.92, 24.7], [-1.88, 3.83, 24.67], [-4.36, 1.72, 24.73], [-10.49, 0.73, 7.4], [-13.08, 4.78, 7.39], [-12.3, 0.93, 7.17], [-14.89, 4.57, 7.17], [-10.37, 3.65, 8.72], [-12.96, 1.86, 8.72], [-12.32, 3.68, 8.75], [-14.91, 1.84, 8.75], [-10.37, 0.91, 10.37], [-12.96, 4.6, 10.37], [-12.33, 0.93, 10.34], [-14.92, 4.58, 10.34], [-10.37, 3.67, 11.94], [-12.96, 1.84, 11.94], [-12.32, 3.67, 11.94], [-14.91, 1.84, 11.94], [-10.37, 0.92, 13.53], [-12.96, 4.59, 13.53], [-12.32, 0.92, 13.53], [-14.91, 4.59, 13.53], [-10.37, 3.67, 15.12], [-12.96, 1.84, 15.12], [-12.32, 3.67, 15.12], [-14.91, 1.84, 15.12], [-10.37, 0.92, 16.71], [-12.96, 4.59, 16.71], [-12.32, 0.92, 16.71], [-14.91, 4.59, 16.71], [-10.37, 3.67, 18.3], [-12.96, 1.84, 18.3], [-12.32, 3.67, 18.3], [-14.91, 1.84, 18.3], [-10.36, 0.91, 19.87], [-12.95, 4.59, 19.89], [-12.32, 0.91, 19.88], [-14.91, 4.59, 19.88], [-10.34, 3.68, 21.48], [-12.95, 1.83, 21.46], [-12.31, 3.66, 21.48], [-14.91, 1.84, 21.47], [-10.4, 0.96, 23.03], [-12.99, 4.58, 23.04], [-12.37, 0.89, 23.03], [-14.94, 4.57, 23.01], [-10.45, 3.7, 24.65], [-12.94, 1.73, 24.69], [-12.52, 3.64, 24.7], [-15.01, 1.7, 24.75], [-0.28, 1.97, 47.62], [-2.27, 3.28, 47.61], [-13.89, 3.29, 47.59], [-4.22, 1.91, 47.59], [-13.89, 4.7, 45.72], [-0.31, 0.54, 45.71], [-4.19, 0.54, 45.69], [-2.27, 4.68, 45.68], [-4.16, 1.93, 43.79], [-13.91, 3.29, 43.78], [-2.24, 3.3, 43.76], [-0.33, 1.92, 43.75], [-2.21, 4.69, 41.86], [-4.19, 0.53, 41.85], [-0.29, 0.54, 41.84], [-13.93, 4.66, 41.83], [-0.28, 1.93, 39.93], [-2.26, 3.29, 39.92], [-13.91, 3.3, 39.9], [-4.22, 1.91, 39.9], [-13.89, 4.69, 37.99], [-0.32, 0.53, 37.99], [-4.2, 0.54, 37.97], [-2.29, 4.66, 37.96], [-4.18, 1.93, 36.06], [-13.94, 3.29, 36.05], [-2.26, 3.3, 36.04], [-0.35, 1.91, 36.03], [-2.25, 4.69, 34.13], [-4.23, 0.53, 34.12], [-0.33, 0.54, 34.1], [-13.97, 4.66, 34.1], [-0.31, 1.93, 32.19], [-2.29, 3.29, 32.19], [-13.94, 3.3, 32.17], [-4.26, 1.91, 32.16], [-13.95, 4.68, 30.22], [-0.36, 0.55, 30.19], [-4.2, 0.54, 30.22], [-2.31, 4.64, 30.17], [-4.2, 1.85, 28.24], [-13.9, 3.28, 28.26], [-2.28, 3.31, 28.16], [-0.34, 1.97, 28.22], [-2.14, 4.74, 26.18], [-12.06, 0.62, 26.59], [-0.59, 1.08, 26.05], [-13.49, 4.31, 26.1], [-0.28, 1.1, 48.84], [-2.29, 4.17, 48.86], [-13.86, 4.13, 48.83], [-4.23, 1.06, 48.81], [-8.06, 1.97, 47.62], [-10.04, 3.28, 47.61], [-6.12, 3.29, 47.59], [-11.99, 1.91, 47.59], [-6.11, 4.7, 45.72], [-8.09, 0.54, 45.71], [-11.96, 0.54, 45.69], [-10.05, 4.68, 45.68], [-11.94, 1.93, 43.79], [-6.14, 3.29, 43.78], [-10.02, 3.3, 43.76], [-8.1, 1.92, 43.75], [-9.99, 4.69, 41.86], [-11.97, 0.53, 41.85], [-8.07, 0.54, 41.84], [-6.16, 4.66, 41.83], [-8.05, 1.93, 39.93], [-10.03, 3.29, 39.92], [-6.13, 3.3, 39.9], [-12.0, 1.91, 39.9], [-6.12, 4.69, 37.99], [-8.1, 0.53, 37.99], [-11.97, 0.54, 37.97], [-10.06, 4.66, 37.96], [-11.96, 1.93, 36.06], [-6.16, 3.29, 36.05], [-10.04, 3.3, 36.04], [-8.13, 1.91, 36.03], [-10.02, 4.69, 34.13], [-12.0, 0.53, 34.12], [-8.1, 0.54, 34.1], [-6.19, 4.66, 34.1], [-8.09, 1.93, 32.19], [-10.07, 3.29, 32.19], [-6.17, 3.3, 32.17], [-12.03, 1.91, 32.16], [-6.12, 4.68, 30.24], [-8.11, 0.51, 30.31], [-12.01, 0.5, 30.32], [-10.09, 4.68, 30.29], [-11.99, 1.93, 28.51], [-6.13, 3.25, 28.3], [-10.09, 3.34, 28.39], [-8.14, 2.01, 28.5], [-10.06, 4.87, 26.61], [-4.39, 0.4, 26.24], [-8.15, 0.65, 26.67], [-6.57, 4.57, 26.35], [-8.06, 1.1, 48.84], [-10.07, 4.17, 48.86], [-6.09, 4.13, 48.83], [-12.0, 1.06, 48.81]], "largest_force_eV_per_A": 0.06}, "notes_on_the_results": {"warnings": ["Alone, the slab of Si₃Ge has states deep in its gap, as a face that isn't fully reconstructed does. Its bare levels, the dipole and the work may therefore be far from a real surface's, and so may the line-up where the crystals hardly bond."]}, "run_times": ["structure search with the learned potential PET-MAD and D3 (248 atoms): 543 s on 16 vCPUs (AMD EPYC).", "r²SCAN+rVV10 potentials and edges of a bulk crystal in our DFT code, 2 runs (4 atoms): 4 to 6 s each on 16 vCPUs (AMD EPYC, Intel Xeon).", "HSE06 band edges of a bulk crystal in our DFT code, 2 runs (4 atoms): 7 to 9 s each on 16 vCPUs (AMD EPYC, Intel Xeon).", "r²SCAN+rVV10 relaxation of a slab in our DFT code, 3 runs (104 to 248 atoms): 199 to 1,120 s each on 16 vCPUs (Intel Xeon).", "r²SCAN+rVV10 single point of a slab in our DFT code, 3 runs (104 to 248 atoms): 53 to 751 s each on 16 vCPUs (Intel Xeon)."]}